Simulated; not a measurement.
{"formula": "KCePo2", "space_group": "R-3m", "property": "orbital make-up of the electronic states", "method": {"name": "r²SCAN+rVV10, with Löwdin's projections of the states", "program": "our DFT code", "known_error": "In our tests on 61 crystals, our DFT code and VASP agreed within 0.05 eV on a centre and 1 point on a share nine times in ten, but another choice of orbitals often changes a share by 10 to 60% of itself, and typically moves a centre by 0.1 eV, or by 0.3 for an early metal's d and 0.7 for a metal's p."}, "notes": ["Our DFT code projects the states on free atoms' orbitals, made orthogonal by Löwdin's method, and our own script averages over energy, so counts and shares are approximate.", "A shell's centre is the mean energy of the middle 80% of its filled states, over all its element's atoms, and its marks are the means around their 10% and 90% points. Its count includes its share of the bonds, so a formally empty shell has one too.", "Energies are from the valence-band top, and states are counted down to −12 eV, or −17 for K 3p, Ce 5d and Po 6p. A shell may have gaps between its marks, so its centre is a mean and needn't be a level. Weight in a distant band can pull a mark far out, and the centre too.", "The shares of the highest filled and the lowest empty state are means over any states that are degenerate with them. Those within 0.3 eV can differ, since a flatter band nearby can outweigh that state.", "The rest of the states lies in shells that aren't named, such as most elements' outer s, or in no orbital, as between the atoms. Most metals' empty p shells aren't projected on, so their neighbours' counts and shares take in part of that weight.", "The d shell of Ce is wide enough to take in part of the neighbours' states, so its weight in the filled states can be too high.", "These states are calculated without spin–orbit coupling, which would split Ce 4f and Po 6p.", "The remaining notes are on the crystal's structure and ground state.", "Nearly all the compounds of Po from which the hull is built are copies of like elements' compounds, so a missing competing phase is likelier than usual.", "r²SCAN leaves the 4f electron of trivalent Ce at the Fermi level, which can make an insulator a metal. A partly filled 4f shell has several states in r²SCAN, and a calculation can end in one that is up to 0.1 eV per atom above the lowest.", "r²SCAN+rVV10 can choose the wrong magnetic order, or give one to a crystal that really has none."], "caution": "The crystal's structure or ground state is in some doubt; see the notes after the results.", "values": {"filled_shells": {"K 3p": {"electrons_per_atom": 6.0, "centre_eV": -14.27, "lower_mark_eV": -14.3, "upper_mark_eV": -14.2}, "Ce 5d": {"electrons_per_atom": 1.7, "centre_eV": -2.23, "lower_mark_eV": -8.3, "upper_mark_eV": -1.4}, "Ce 4f": {"electrons_per_atom": 1.2, "centre_eV": -0.12, "lower_mark_eV": -1.1, "upper_mark_eV": 0.0}, "Po 6p": {"electrons_per_atom": 4.7, "centre_eV": -1.8, "lower_mark_eV": -2.7, "upper_mark_eV": -1.0}}, "shares_within_0.3_eV_of_the_valence_band_top_percent": {"Ce 4f": 100}, "shares_within_0.3_eV_of_the_conduction_band_bottom_percent": {"Ce 4f": 93, "Ce 5d": 3, "Po 6p": 3, "the rest": 1}, "shares_of_the_highest_filled_state_percent": {"Ce 4f": 100}, "shares_of_the_lowest_empty_state_percent": {"Ce 4f": 96, "Ce 5d": 3, "the rest": 1}}, "structure": {"cell": {"a": 4.735, "c": 24.758}, "sites": [["K", "3a", 0, 0, 0], ["Ce", "3b", 0, 0, 0.5], ["Po", "6c", 0, 0, 0.2403]], "relaxed_in": "r²SCAN+rVV10", "starting_structure": "a guess, made by putting other elements into another crystal's structure, with its cell estimated from like compounds, by learned potentials and a fit to DFT's volumes"}, "ground_state": {"method": "r²SCAN+rVV10", "program": "our DFT code", "energy_above_hull_meV_per_atom": 0, "magnetic_order": "antiferromagnetic", "kind_of_order_is_decided_in_this_method": false}, "notes_on_the_results": {"notes": ["The highest energy at which K 3p holds most of the states is −14.21 eV, and the next band begins 1.60 eV above that.", "The remaining notes are on the crystal's structure and ground state.", "The magnetic order is undecided, since the states that were compared may fill their orbitals differently.", "Beside the open 4f shell of trivalent Ce, the gap in r²SCAN+rVV10 usually opens at the 4f levels, and one of this size was typically a third of HSE06's in our tests."]}, "run_times": {"this_property": ["Our DFT code, r²SCAN+rVV10 single point with density of states (8 atoms, 108 k-points, 1,008-point k-mesh for the density of states, spin-polarised): 5.8 min on 16 vCPUs (Intel Xeon)."]}}